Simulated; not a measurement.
{"film": "amorphous In–Ga–Zn oxide (In:Ga:Zn = 2:1:3)", "defect": "one added O", "series": "Added O atoms in amorphous In–Ga–Zn oxide (In:Ga:Zn = 2:1:3), from site to site", "method": "Plane-wave PAW DFT in our DFT code, at the one k-point (¼, ¼, ¼) and at the film's own fixed lattice. r²SCAN found the structures, with the middle of a smooth cutoff at 330 eV in the searches and then at 540 eV. HSE06, DD-PBE0 and HISS are single points at those structures, at 510 eV. DD-PBE0 has 1/ε∞ = 0.26 of exact exchange, by the film's calculated ε∞, and HISS is a double range-separated hybrid. An even number of electrons was relaxed without spin, and then tested for a lower magnetic state in r²SCAN, but in the hybrids only at a peroxide's saddles with a narrow gap. \"HSE06, relaxed\" is no single point, but has each structure converged again in HSE06. At each charge DFT relaxed starting structures about the site. Where a first round of those gave a form of the wanted sort, with an even number of electrons, a learned potential proposed more. The lowest form of that sort was taken, which needn't be the lowest in the cell. Where hops were searched, it then settled, step by step, into any lower minimum that it reaches with its charge kept, either over less than 0.2 eV or, if that minimum is no hop away, by a way no higher than its lowest hop. The film wasn't annealed about it. At −2 the added O is an oxide ion like the rest, and is taken to be the one that is left over when all O are matched to the perfect film's sites by the least movement. At 0 two O are bonded, as a peroxide. The first starts lay within about 3.5 Å of the chosen O, and were followed wherever they relaxed to. The charge −1, which has one hole within 4.2 Å of the added O, was searched from their forms. A single hole counts as trapped if two atoms have at least 0.45 of its spin in r²SCAN, by Hirshfeld's moments. r²SCAN tends to spread a hole, and to distort the film too little about it. It may find none where a hybrid would, and the hybrids' single points may bind one too weakly. That, or a missed form, would make the correlation energy U too low. So a hole was also relaxed in HSE06 directly, with the metals pushed back from one O near the defect, and the spin set there. It began from r²SCAN's lowest minimum, or from the form with no hole, and r²SCAN's starts may include its result. In \"HSE06, relaxed\", levels and comparisons between sites take the lower of the two forms, unless that hole went over 4.2 Å away. Where it's over 0.1 eV the lower, those comparisons leave out the other methods' values that involve this charge, as a film's means always do. They leave out those values in every method where HSE06's hole didn't stay at the defect, and r²SCAN's lies over 0.2 eV above one that spread or went elsewhere. A hop moves the defect by over 1.5 Å, or changes which anions are bonded to each other. It keeps its charge all the way, and in r²SCAN has a barrier back of at least 0.15 eV. Ways on which the charge leaves for a band weren't aimed at, and don't count. An oxide ion often moves by pushing on the next, so any O within 3 Å of it may make that move. But where the spare's own place moves no more than 1.5 Å, it's called a rearrangement, and isn't ranked among the ion's hops. A peroxide's paths were searched without spin, so a lower one on which its two holes part would be missed. A hop's barrier is r²SCAN's highest saddle over the start, with no zero-point energy or correction for images. Where it has several, those within 0.1 eV of that one were tested too, and some lower ones, as where its prefactor is large. So was every saddle at which a peroxide's bond is over 1.6 Å long, or shared with a third O, as the hybrids raise those. Its rate adds the waiting time over any of them that lengthens the wait by a quarter or more in some method. An untested one may still be the slowest. A rate is along that one way, and counts no time in any minimum but the start. A hop's end may fall further. A single hop may be undone, so these aren't the activation energies of diffusion. Climbing-image nudged elastic bands (NEBs) ran towards the likeliest neighbouring minima. A saddle was sought at each hump, and any that converged was relaxed down both sides, until saddles, or NEBs with no hump, joined the two ends, or a few rounds had run. The lowest hops found are given, with each sort of end in turn. Rates are from harmonic transition-state theory with quantum modes and no thermal expansion, times Skodje and Truhlar's tunnelling factor for a parabolic barrier. A prefactor is one saddle's rate divided by exp(−barrier/kT), so it includes the zero-point energy, which the barrier leaves out. Every method's rate has r²SCAN's prefactor, in which any other mode within 15 cm⁻¹ of zero counts as 15. The modes are the whole cell's, at the lower cutoff. Structures and charges are r²SCAN's. A way that was still unjoined after a few rounds of NEBs was dropped, unless those put it under every joined hop, in which case more were run. In, Ga and Zn count as bonded to O, F or N within 2.65, 2.35 and 2.5 Å, and to Cl within 0.35 more. Two anions are bonded within 2.1 Å, or 2.3 with Cl. A metal's count of O leaves out an added O₂. Its bond to O is broken or made if it passes that length by 0.15 Å on both sides.", "film's_making": "The film is modelled by 7 cubic, periodic and stoichiometric cells of 162 atoms, with no surface and no hydrogen of their own. A learned potential cooled each from a melt, at 10 K/ps from 1,900 to 700 K, at no pressure. 3 more of this film's cells were dropped for beginning to crystallise. r²SCAN relaxed the cells to zero pressure, though a cube keeps a shear stress of about 1 GPa, and aged them: it put a vacancy (neutral, and +2) or a proton at each O, or a hydride beside each metal atom, relaxed, undid that and relaxed again, and kept any form that was over 0.04 eV lower with no O–O or metal–metal bond. A wider search can still find lower ones. A sputtered or ALD film isn't made so, and its structure may differ.", "known_errors": "At 14 sites of seven such defects in two compositions, r²SCAN's search was repeated with about twice the starts and paths. Two, of F and Cl in an O's place, found lower starts and hadn't ended. Of the others' 14 lowest barriers, eight stayed within 0.05 eV, and six fell, by 3 to 23%, so a lower hop is often missed. Converged again in cells four times as large, in r²SCAN at the lower cutoff, 13 barriers moved by 0.06 eV (root mean square; 4% of their mean), and one of them by about 20%. Another, which moves 26 atoms, didn't converge there. At the same structures, 94 r²SCAN barriers, none of them O₂'s, differed in VASP by 0.05 eV (root mean square; 4% of their mean), and the oxide ion's by 9%. Against the RPA at the same structures, 131 barriers of F, Cl, N₂ and the oxide ion differed by 8% in r²SCAN, 4% in HSE06, 5% in DD-PBE0 and 14% in HISS (root mean squares, over their mean of 1.3 eV). But 31 of a peroxide were on average 5% under the RPA's in r²SCAN, and 28% over it in HSE06, 33% in DD-PBE0 and 55% in HISS. These defects' prefactors weren't tested, and nor was the harmonic approximation.", "lab_check": "We know of no measured barrier or rate that is surely this defect's, so these values are unchecked.", "cell": {"atoms": "In24 Ga12 Zn36 O90", "side_Å": 12.63, "film's_density_g/cm³": 6.06}, "site": "cell 2, site 161, an O that was chosen at random, apart from its cell's others", "charges": [{"charge": "−2", "start": {"it_is": "an oxide ion", "its_anions": [{"atom": "O", "its_metals_(and_how_many_O_each_has)": "Zn at 2.02 Å (4 O), Zn at 2.03 Å (4 O), In at 2.16 Å (6 O), In at 2.18 Å (5 O)", "Bader_charge_e": -1.3}]}, "other_charges'_lowest_forms,_with_electrons_at_the_conduction_edge": {"0": {"away_Å": 6.1, "over_this_start,_with_that_move_but_no_barrier_eV": {"r²SCAN": 2.11, "HSE06": 2.28, "DD-PBE0": 2.96, "HISS": 2.99, "HSE06, relaxed": 2.33}}, "−1": {"away_Å": 0.1, "over_this_start,_with_that_move_but_no_barrier_eV": {"HSE06, relaxed": 1.56}}}, "search": "22 relaxations at neighbouring places, 19 NEBs and 21 saddles, some of which may be the same", "hops": [{"hop": "the spare oxide ion moves on", "found_by": "the search from cell 2, site 155, which reached this same start", "the_spare's_place_moves,_whichever_O_takes_it,_by_Å": 4.96, "saddles_on_the_way": 4, "film's_change": {"furthest_move": "O by 2.87 Å", "move_over_0.5_Å": "3 O, 2 In and 2 Zn", "bonds_broken": "6 In–O, 1 Ga–O and 2 Zn–O", "bonds_made": "3 In–O, 2 Ga–O and 3 Zn–O"}, "saddle": {"its_unstable_mode_moves_most": "Zn", "moving_O's_metals": "Ga at 1.90 Å (4 O), In at 2.11 Å (5 O), In at 2.32 Å (6 O)", "atoms_within_3.5_Å_of_the_moving_O_xyz": "O 0.00 0.00 0.00; Ga -1.64 -0.91 -0.30; In 0.60 0.49 -1.96; In 0.64 -1.72 1.42; Zn -0.47 2.05 1.57; O -1.49 -1.75 1.33; O 0.20 -1.60 -2.43; O -3.02 0.33 -0.24; O 0.94 2.55 -1.80; O -1.47 1.03 -2.72; O -1.43 2.94 0.06; Zn -2.46 1.88 -1.24; O -1.72 1.08 2.64; O 0.48 -0.57 3.30; O -2.27 -1.76 -1.83", "imaginary_wavenumber_cm⁻¹": 70}, "end": {"it_is": "an oxide ion", "its_anions": [{"atom": "O", "its_metals_(and_how_many_O_each_has)": "Ga at 2.03 Å (5 O), In at 2.15 Å (5 O), In at 2.22 Å (5 O), In at 2.26 Å (5 O)", "Bader_charge_e": -1.29}]}, "end_over_the_start_eV": {"r²SCAN": 1.35, "HSE06": 1.25, "DD-PBE0": 1.25, "HISS": 1.19, "HSE06, relaxed": 1.26}, "barrier_eV": {"r²SCAN": 1.52, "HSE06": 1.6, "DD-PBE0": 1.61, "HISS": 1.76, "HSE06, relaxed": 1.59}, "barrier's_range_across_methods": {"eV": 0.24, "percent_of_their_mean": 15}, "zero-point_change_eV": -0.05, "other_saddles_that_slow_it": [{"over_r²SCAN's_highest_eV": {"r²SCAN": 0.0, "HSE06": -0.06, "DD-PBE0": -0.07, "HISS": -0.21}, "imaginary_wavenumber_cm⁻¹": 24, "zero-point_change_eV": 0.02, "prefactor_THz": {"100 °C": 1.6, "250 °C": 1.8, "400 °C": 1.9}}, {"over_r²SCAN's_highest_eV": {"r²SCAN": -0.04, "HSE06": -0.07, "DD-PBE0": -0.07, "HISS": -0.15}, "imaginary_wavenumber_cm⁻¹": 57, "zero-point_change_eV": -0.02, "prefactor_THz": {"100 °C": 11.0, "250 °C": 11.0, "400 °C": 11.0}}, {"over_r²SCAN's_highest_eV": {"r²SCAN": -0.13, "HSE06": -0.29, "DD-PBE0": -0.31, "HISS": -0.54}, "imaginary_wavenumber_cm⁻¹": 75, "zero-point_change_eV": 0.05, "prefactor_THz": {"100 °C": 0.68, "250 °C": 0.89, "400 °C": 1.0}}], "rates": {"100 °C": {"prefactor_THz": 88.0, "log10_of_the_rate_per_second": {"r²SCAN": -8.3, "HSE06": -8.7, "DD-PBE0": -8.6, "HISS": -9.9, "HSE06, relaxed": -8.6}, "range_in_decades": 1.6}, "250 °C": {"prefactor_THz": 75.0, "log10_of_the_rate_per_second": {"r²SCAN": -2.5, "HSE06": -2.7, "DD-PBE0": -2.6, "HISS": -3.3, "HSE06, relaxed": -2.6}, "range_in_decades": 0.8}, "400 °C": {"prefactor_THz": 71.0, "log10_of_the_rate_per_second": {"r²SCAN": 0.8, "HSE06": 0.7, "DD-PBE0": 0.7, "HISS": 0.3, "HSE06, relaxed": 0.7}, "range_in_decades": 0.5}}, "notes": ["Its rates count the other saddles given too, while the barrier and the prefactor beside them are those of r²SCAN's highest alone. A height over it is from single points at both saddles, as the search left them, with spin tested only at a narrow gap. Relaxed HSE06 takes HSE06's."]}, {"hop": "the spare oxide ion moves on", "the_spare's_place_moves,_whichever_O_takes_it,_by_Å": 7.14, "saddles_on_the_way": 4, "film's_change": {"furthest_move": "O by 2.54 Å", "move_over_0.5_Å": "5 O, 3 In and 2 Zn", "bonds_broken": "6 In–O, 2 Ga–O and 3 Zn–O", "bonds_made": "3 In–O, 2 Ga–O and 4 Zn–O"}, "saddle": {"its_unstable_mode_moves_most": "O", "moving_O's_metals": "Zn at 1.86 Å (4 O), In at 2.08 Å (6 O), In at 2.26 Å (7 O)", "atoms_within_3.5_Å_of_the_moving_O_xyz": "O 0.00 0.00 0.00; Zn 1.08 -0.14 -1.51; In 0.22 0.24 2.05; In -2.03 0.98 0.18; O -0.53 2.29 1.00; O -1.58 -1.03 1.75; Ga 1.20 2.34 0.33; In -1.11 -2.51 0.39; O -2.38 -0.23 -1.46; O 2.67 -1.08 -0.81; O 2.17 1.77 -1.15; O -0.07 -0.10 -3.08; O -0.74 -2.61 -1.60; O 1.97 1.62 1.87; O 1.70 -1.21 2.63; Ga -1.48 -1.31 -2.73", "imaginary_wavenumber_cm⁻¹": 90}, "end": {"it_is": "an oxide ion", "its_anions": [{"atom": "O", "its_metals_(and_how_many_O_each_has)": "Zn at 1.90 Å (4 O), Zn at 2.12 Å (5 O), In at 2.13 Å (6 O), In at 2.22 Å (5 O)", "Bader_charge_e": -1.29}]}, "end_over_the_start_eV": {"r²SCAN": 1.42, "HSE06": 1.31, "DD-PBE0": 1.3, "HISS": 1.2, "HSE06, relaxed": 1.3}, "barrier_eV": {"r²SCAN": 1.65, "HSE06": 1.67, "DD-PBE0": 1.67, "HISS": 1.74, "HSE06, relaxed": 1.68}, "barrier's_range_across_methods": {"eV": 0.09, "percent_of_their_mean": 5}, "zero-point_change_eV": 0.01, "rates": {"100 °C": {"prefactor_THz": 2.1, "log10_of_the_rate_per_second": {"r²SCAN": -9.9, "HSE06": -10.3, "DD-PBE0": -10.3, "HISS": -11.1, "HSE06, relaxed": -10.3}, "range_in_decades": 1.2}, "250 °C": {"prefactor_THz": 2.3, "log10_of_the_rate_per_second": {"r²SCAN": -3.5, "HSE06": -3.8, "DD-PBE0": -3.8, "HISS": -4.4, "HSE06, relaxed": -3.8}, "range_in_decades": 0.9}, "400 °C": {"prefactor_THz": 2.3, "log10_of_the_rate_per_second": {"r²SCAN": 0.0, "HSE06": -0.2, "DD-PBE0": -0.2, "HISS": -0.6, "HSE06, relaxed": -0.2}, "range_in_decades": 0.7}}}, {"hop": "the spare oxide ion moves on", "the_spare's_place_moves,_whichever_O_takes_it,_by_Å": 3.19, "saddles_on_the_way": 2, "film's_change": {"furthest_move": "O by 3.19 Å", "move_over_0.5_Å": "7 O, 2 Zn and 2 In", "bonds_broken": "4 In–O and 3 Zn–O", "bonds_made": "3 In–O, 2 Ga–O and 5 Zn–O"}, "saddle": {"its_unstable_mode_moves_most": "O", "moving_O's_metals": "Zn at 1.96 Å (4 O), In at 2.06 Å (5 O), Ga at 2.08 Å (5 O), Ga at 2.27 Å (5 O)", "atoms_within_3.5_Å_of_the_moving_O_xyz": "O 0.00 0.00 0.00; Zn -1.86 0.61 -0.03; In 1.91 -0.65 -0.39; Ga 0.36 2.04 0.10; Ga -0.74 -2.09 0.50; O -1.04 1.82 1.38; O 2.09 1.58 -0.53; O -2.35 -1.09 0.69; O 1.08 -2.46 0.37; O -0.74 -0.81 -2.62; O -0.74 2.57 -1.43; Zn -0.96 1.09 -2.75; Zn -0.19 1.14 3.12", "imaginary_wavenumber_cm⁻¹": 106}, "end": {"it_is": "an oxide ion", "its_anions": [{"atom": "O", "its_metals_(and_how_many_O_each_has)": "Zn at 1.92 Å (4 O), Ga at 1.93 Å (5 O), In at 2.10 Å (5 O), Zn at 2.14 Å (5 O)", "Bader_charge_e": -1.29}]}, "end_over_the_start_eV": {"r²SCAN": 1.42, "HSE06": 1.37, "DD-PBE0": 1.38, "HISS": 1.39, "HSE06, relaxed": 1.38}, "barrier_eV": {"r²SCAN": 1.76, "HSE06": 1.77, "DD-PBE0": 1.78, "HISS": 1.9, "HSE06, relaxed": 1.77}, "barrier's_range_across_methods": {"eV": 0.14, "percent_of_their_mean": 8}, "zero-point_change_eV": -0.03, "rates": {"100 °C": {"prefactor_THz": 18.0, "log10_of_the_rate_per_second": {"r²SCAN": -10.5, "HSE06": -10.7, "DD-PBE0": -10.8, "HISS": -12.4, "HSE06, relaxed": -10.7}, "range_in_decades": 1.9}, "250 °C": {"prefactor_THz": 16.0, "log10_of_the_rate_per_second": {"r²SCAN": -3.7, "HSE06": -3.8, "DD-PBE0": -4.0, "HISS": -5.1, "HSE06, relaxed": -3.9}, "range_in_decades": 1.4}, "400 °C": {"prefactor_THz": 15.0, "log10_of_the_rate_per_second": {"r²SCAN": 0.0, "HSE06": -0.1, "DD-PBE0": -0.2, "HISS": -1.1, "HSE06, relaxed": -0.1}, "range_in_decades": 1.1}}}], "barriers_of_the_other_hops_that_were_found,_in_r²SCAN_at_the_lower_cutoff_eV": [1.86, 2.09, 2.51], "notes": ["In relaxed HSE06, another charge's lowest form lies under the top of every hop that was found, so it may sooner change its charge. Doing so in place may take more."]}, {"charge": "0", "start": {"it_is": "a peroxide ion", "bonds": ["O–O at 1.465 Å"], "its_anions": [{"atom": "O", "its_metals_(and_how_many_O_each_has)": "Zn at 2.11 Å (5 O), In at 2.20 Å (5 O), In at 2.47 Å (6 O)", "Bader_charge_e": -0.72}, {"atom": "O", "its_metals_(and_how_many_O_each_has)": "Zn at 2.01 Å (6 O), In at 2.15 Å (6 O)", "Bader_charge_e": -0.68}]}, "other_charges'_lowest_forms,_with_electrons_at_the_conduction_edge": {"−1": {"away_Å": 6.1, "over_this_start,_with_that_move_but_no_barrier_eV": {"HSE06, relaxed": -0.76}}, "−2": {"away_Å": 6.1, "over_this_start,_with_that_move_but_no_barrier_eV": {"r²SCAN": -2.11, "HSE06": -2.28, "DD-PBE0": -2.96, "HISS": -2.99, "HSE06, relaxed": -2.33}}}, "search": "36 relaxations at neighbouring places, 14 NEBs and 19 saddles, some of which may be the same", "hops": [{"hop": "the O–O bond passes to another pair of O", "saddles_on_the_way": 1, "film's_change": {"furthest_move": "O by 2.37 Å", "move_over_0.5_Å": "2 O", "bonds_broken": "2 In–O and 1 Zn–O", "bonds_made": "1 In–O"}, "saddle": {"its_unstable_mode_moves_most": "O", "bonds": ["O–O at 1.937 Å", "O–O at 1.952 Å"], "its_anions": [{"atom": "O", "its_metals_(and_how_many_O_each_has)": "In at 2.10 Å (5 O), Zn at 2.17 Å (6 O), In at 2.35 Å (6 O), Zn at 2.47 Å (6 O)", "Bader_charge_e": -1.04}, {"atom": "O", "its_metals_(and_how_many_O_each_has)": "In at 2.16 Å (6 O), In at 2.17 Å (5 O), Zn at 2.23 Å (5 O), In at 2.48 Å (6 O)", "Bader_charge_e": -1.05}, {"atom": "O", "its_metals_(and_how_many_O_each_has)": "Zn at 1.93 Å (6 O), Zn at 2.21 Å (6 O), In at 2.45 Å (6 O)", "Bader_charge_e": -0.67}], "moving_O's_metals": "Zn at 1.93 Å (6 O), Zn at 2.21 Å (6 O), In at 2.45 Å (6 O)", "atoms_within_3.5_Å_of_the_moving_O_xyz": "O 0.00 0.00 0.00; Zn -1.00 1.31 -1.00; O 0.87 1.63 0.58; O -0.47 -1.67 -0.89; Zn 1.70 -0.20 1.39; In -1.33 -1.74 1.10; O 0.53 -1.68 2.13; O 2.74 -0.71 -0.23; O 1.12 1.47 -2.23; In 1.60 -2.30 -0.97; O -2.57 1.70 0.04; Zn -0.77 -0.93 -2.97; O -1.89 -0.41 2.59; O -1.96 0.57 -2.54", "imaginary_wavenumber_cm⁻¹": 347}, "end": {"it_is": "a peroxide ion", "bonds": ["O–O at 1.523 Å"], "its_anions": [{"atom": "O", "its_metals_(and_how_many_O_each_has)": "Zn at 2.07 Å (5 O), In at 2.23 Å (6 O), In at 2.57 Å (6 O), In at 2.62 Å (6 O)", "Bader_charge_e": -0.76}, {"atom": "O", "its_metals_(and_how_many_O_each_has)": "Zn at 2.00 Å (5 O), In at 2.30 Å (6 O)", "Bader_charge_e": -0.72}]}, "end_over_the_start_eV": {"r²SCAN": 0.1, "HSE06": 0.18, "DD-PBE0": 0.18, "HISS": 0.23, "HSE06, relaxed": 0.18}, "barrier_eV": {"r²SCAN": 1.0, "HSE06": 1.42, "DD-PBE0": 1.45, "HISS": 1.75, "HSE06, relaxed": 1.42}, "barrier's_range_across_methods": {"eV": 0.75, "percent_of_their_mean": 53}, "zero-point_change_eV": -0.04, "rates": {"100 °C": {"prefactor_THz": 11.0, "log10_of_the_rate_per_second": {"r²SCAN": -0.5, "HSE06": -6.1, "DD-PBE0": -6.6, "HISS": -10.6, "HSE06, relaxed": -6.2}, "range_in_decades": 10.1}, "250 °C": {"prefactor_THz": 9.0, "log10_of_the_rate_per_second": {"r²SCAN": 3.3, "HSE06": -0.7, "DD-PBE0": -1.0, "HISS": -3.9, "HSE06, relaxed": -0.8}, "range_in_decades": 7.2}, "400 °C": {"prefactor_THz": 8.2, "log10_of_the_rate_per_second": {"r²SCAN": 5.4, "HSE06": 2.3, "DD-PBE0": 2.0, "HISS": -0.2, "HSE06, relaxed": 2.2}, "range_in_decades": 5.6}}}], "barriers_of_the_other_hops_that_were_found,_in_r²SCAN_at_the_lower_cutoff_eV": [1.01, 1.17, 1.58, 1.67, 1.78, 1.79], "notes": ["In r²SCAN, HSE06, DD-PBE0, HISS and relaxed HSE06, another charge's lowest form lies under the top of every hop that was found, so it may sooner change its charge in a film that has free electrons. Doing so in place may take more."]}], "note_on_the_runs": "A run of rough relaxations has up to four, with the time of all and the steps of the longest.", "run_times": ["rough r²SCAN relaxations of a search, in our DFT code, 21 runs (163 atoms): 227 to 1,808 s each on 4 vCPUs (AMD EPYC, AMD EPYC 9755, Intel Xeon).", "rough r²SCAN bands, with their saddles and descents, in our DFT code, 50 runs (163 atoms): 203 to 7,291 s each on 4 vCPUs (AMD EPYC, AMD EPYC 9755, Intel Xeon).", "r²SCAN saddle search and single point, in our DFT code, 5 runs (163 atoms): 180 to 433 s each on 8 vCPUs (AMD EPYC, Intel Xeon).", "single points in HSE06, DD-PBE0, HISS, with the search for lower states, in our DFT code, 9 runs (163 atoms): 36 to 51 s each on one H100.", "HSE06 saddle search and single point, in our DFT code, 5 runs (163 atoms): 24 to 30 s each on one H100.", "r²SCAN relaxation and single point, in our DFT code, 5 runs (163 atoms): 164 to 297 s each on 8 vCPUs (AMD EPYC, AMD EPYC 9755, Intel Xeon).", "HSE06 relaxation and single point, in our DFT code, 4 runs (163 atoms): 21 to 23 s each on one H100.", "the whole cell's rough r²SCAN force constants, by finite differences, in our DFT code, 5 runs (163 atoms): 8,820 to 16,728 s each on 4 vCPUs (AMD EPYC, Intel Xeon).", "single points in HSE06, DD-PBE0, HISS, with the search for lower states, in our DFT code (163 atoms): 1,099 s on 16 vCPUs (AMD EPYC 9755).", "HSE06 relaxation and single point, in our DFT code (163 atoms): 591 s on 16 vCPUs (AMD EPYC 9755).", "the whole cell's rough r²SCAN force constants, by finite differences, in our DFT code, 6 runs (163 atoms): 165 to 225 s each on one H100.", "single points in r²SCAN, HSE06, DD-PBE0, HISS, with the search for lower states, in our DFT code, 4 runs (163 atoms): 48 to 60 s each on one H100."]}